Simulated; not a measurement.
{"property": "wetting of a surface by a metal: the energies of its first pseudomorphic layers", "metal": "Ag", "substrate": "Ir(100)", "series": ["Whole layers on Ir(100), by the metal", "Whole layers of Ag, by the substrate"], "slab": "The slab was cut from the bulk crystal, and its lowest 2 atoms are held. Its cell has 9 atoms.", "method": "Plane-wave PAW DFT, with a dipole correction, a 18×18 k-mesh shifted off Γ and 0.15 eV of Gaussian smearing, from which the energies are extrapolated to none. r²SCAN+rVV10 (cutoff 570 eV) chose the structures. PBEsol (420 eV), rev-vdW-DF2 (420 eV) and RPBE (420 eV) relaxed those again wherever they give a value, with no wider search. Each of these has its own lattice constant. In the DFT code each final energy had a search for lower electronic states with collinear spins, which doesn't try every magnetic order. There is no spin–orbit, zero-point or thermal term, and no vibrations were calculated. The free atom is in each method's lowest state, which needn't be the real atom's.", "search": "Each layer has one atom in the face's smallest cell. It was relaxed from each deep hollow of the best stack so far. Each method then relaxed the best again from a shifted start with no symmetry, while the other places may be saddles. The buried layer began as the first, with its atom and the substrate's top one swapped. The face's smallest cell allows nothing with a longer period, such as a slightly denser or looser layer, a dislocation, a ripple, or an alloy or antiferromagnetic order within a layer, any of which could lie lower. The clean face is unreconstructed too, which favours wetting where the real one reconstructs.", "definitions": "A layer's energy is the best stack's with it less the best without it, for each atom, over the unstrained bulk metal. If the first is negative, a whole layer is lower than large islands on this bare surface, so the metal wets it in equilibrium. If it's positive, this pseudomorphic layer alone doesn't wet.", "known_errors": "This method missed our own mark against measurements. In r²SCAN+rVV10 the first layer's sign gave the observed growth in 29 of 35 pairs, and wrongly said 'wets' in 1 and 'does not wet' in 5, while guessing that metals alone are wetted gets 29. Most of the latter misses are cobalt's. Real growth needn't be in equilibrium, and no nitride or carbide was among those pairs. On twelve of their own faces, metals' layers, which should be zero, were within 0.04 eV of it (about 1% of their cohesive energies). The smallest cell can hold a layer that isn't stable. Growing a stack layer by layer can miss a lower one. ", "layers'_energies_over_the_bulk_metal_eV": {"layer 1": {"r²SCAN+rVV10": -0.54, "PBEsol": -0.53, "rev-vdW-DF2": -0.5, "RPBE": -0.45}, "layer 2": {"r²SCAN+rVV10": -0.02, "PBEsol": 0.0, "rev-vdW-DF2": 0.0, "RPBE": 0.03}, "layer 3": {"r²SCAN+rVV10": 0.03, "PBEsol": 0.03, "rev-vdW-DF2": 0.04, "RPBE": 0.07}}, "agreement_on_the_sign": {"layer 1": "all 4 methods agree", "layer 2": "too close to tell, as a value is within 0.04 eV of zero", "layer 3": "too close to tell, as a value is within 0.04 eV of zero"}, "first_layer's_change_of_the_surface_energy_J_per_m2": {"r²SCAN+rVV10": -1.18, "PBEsol": -1.15, "rev-vdW-DF2": -1.08, "RPBE": -0.95}, "first_layer's_binding_against_free_atoms_eV": {"r²SCAN+rVV10": 3.71, "PBEsol": 3.61, "rev-vdW-DF2": 3.27, "RPBE": 2.47}, "first_layer_buried_under_the_substrate's_top_layer_over_lying_on_it_eV": {"r²SCAN+rVV10": 1.64, "PBEsol": 1.68, "rev-vdW-DF2": 1.59, "RPBE": 1.57}, "free_atom's_unpaired_electrons": {"r²SCAN+rVV10": 1.0, "PBEsol": 1.0, "rev-vdW-DF2": 1.0, "RPBE": 1.0}, "bulk_metal_cohesive_energy_eV": {"r²SCAN+rVV10": 3.17, "PBEsol": 3.09, "rev-vdW-DF2": 2.77, "RPBE": 2.02}, "in_r²SCAN+rVV10": {"surface_cell_ang": [[2.711, 0.0], [0.0, 2.711]], "bulk_metal": "fcc, with a = 4.077 Å", "principal_strains_of_the_layers_percent": {"against its own fcc (100)": [-6.0, -6.0]}, "clean_slab": {"work_function_eV": 5.73}, "with 1 layer": {"neighbours_beneath_from_the_first_layer_up": ["4 Ir at 2.87 Å, and straight above Ir at a depth of 3.96 Å"], "bader_charges_from_the_first_layer_up_e": [0.06], "Hirshfeld_moments_from_the_first_layer_up_muB": [0.0], "top_layer's_d_band_centre_within_-10_to_8_eV_of_the_Fermi_level_eV": -4.21, "work_function_eV": 4.5, "atoms_ang": ["Ir 0.000 0.000 2.000", "Ir 1.356 1.356 3.917", "Ir 0.000 0.000 5.829", "Ir 1.356 1.356 7.761", "Ir 0.000 0.000 9.671", "Ir 1.356 1.356 11.581", "Ir 0.000 0.000 13.508", "Ir 1.356 1.356 15.444", "Ir 0.000 0.000 17.278", "Ag 1.356 1.356 19.408"]}, "with 2 layers": {"neighbours_beneath_from_the_first_layer_up": ["4 Ir at 2.89 Å, and straight above Ir at a depth of 3.99 Å", "4 Ag at 2.90 Å, and straight above Ir at a depth of 4.34 Å"], "bader_charges_from_the_first_layer_up_e": [0.1, -0.01], "Hirshfeld_moments_from_the_first_layer_up_muB": [0.0, 0.0], "top_layer's_d_band_centre_within_-10_to_8_eV_of_the_Fermi_level_eV": -4.53, "work_function_eV": 4.32, "atoms_ang": ["Ir 0.000 0.000 2.000", "Ir 1.356 1.356 3.917", "Ir 0.000 0.000 5.828", "Ir 1.355 1.355 7.759", "Ir 0.000 0.000 9.668", "Ir 1.355 1.355 11.578", "Ir 0.000 0.000 13.503", "Ir 1.355 1.355 15.440", "Ir 0.000 0.000 17.271", "Ag 1.355 1.355 19.434", "Ag 2.711 2.711 21.614"]}, "with 3 layers": {"neighbours_beneath_from_the_first_layer_up": ["4 Ir at 2.89 Å, and straight above Ir at a depth of 3.99 Å", "4 Ag at 2.92 Å, and straight above Ir at a depth of 4.36 Å", "4 Ag at 2.90 Å, and straight above Ag at a depth of 4.38 Å"], "bader_charges_from_the_first_layer_up_e": [0.08, 0.03, -0.02], "Hirshfeld_moments_from_the_first_layer_up_muB": [0.0, 0.0, 0.0], "top_layer's_d_band_centre_within_-10_to_8_eV_of_the_Fermi_level_eV": -4.51, "work_function_eV": 4.4, "atoms_ang": ["Ir 0.000 0.000 2.000", "Ir 1.356 1.356 3.917", "Ir 0.001 0.001 5.828", "Ir 1.357 1.357 7.759", "Ir 0.002 0.002 9.670", "Ir 1.358 1.358 11.579", "Ir 0.003 0.003 13.504", "Ir 1.359 1.359 15.441", "Ir 0.004 0.004 17.274", "Ag 1.360 1.360 19.432", "Ag 2.715 2.715 21.632", "Ag 4.071 4.071 23.813"]}, "with the buried layer": {"top_atoms_ang": ["Ir 0.000 0.000 13.525", "Ir 1.356 1.356 15.357", "Ag 0.000 0.000 17.527", "Ir 1.356 1.356 19.655"]}}, "run_times": ["r²SCAN+rVV10 relaxation of a bulk metal in the DFT code, 2 runs (1 atoms): 9 to 12 s each on 8 vCPUs (AMD EPYC).", "r²SCAN+rVV10 relaxation of a clean slab (9 atoms): 123 s on 16 vCPUs (AMD EPYC).", "r²SCAN+rVV10 relaxation of whole layers, with the search for lower states, in the DFT code, 4 runs (10 to 12 atoms): 149 to 471 s each on 8 vCPUs (AMD EPYC).", "r²SCAN+rVV10 relaxation of whole layers from a shifted start, with no symmetry, in the DFT code, 8 runs (10 to 12 atoms): 84 to 169 s each on 8 vCPUs (AMD EPYC).", "PBEsol relaxation of a bulk metal in the DFT code, 2 runs (1 atoms): 8 s each on 8 vCPUs (AMD EPYC).", "PBEsol relaxation of a clean slab (9 atoms): 9 s on 16 vCPUs (AMD EPYC).", "PBEsol relaxation of whole layers, with the search for lower states, in the DFT code, 4 runs (10 to 12 atoms): 71 to 102 s each on 8 vCPUs (AMD EPYC).", "PBEsol relaxation of whole layers from a shifted start, with no symmetry, in the DFT code, 4 runs (10 to 12 atoms): 48 to 158 s each on 8 vCPUs (AMD EPYC).", "rev-vdW-DF2 relaxation of a bulk metal in the DFT code, 2 runs (1 atoms): 6 to 7 s each on 8 vCPUs (AMD EPYC).", "rev-vdW-DF2 relaxation of a clean slab (9 atoms): 11 s on 16 vCPUs (AMD EPYC).", "rev-vdW-DF2 relaxation of whole layers, with the search for lower states, in the DFT code, 4 runs (10 to 12 atoms): 45 to 138 s each on 8 vCPUs (AMD EPYC).", "rev-vdW-DF2 relaxation of whole layers from a shifted start, with no symmetry, in the DFT code, 4 runs (10 to 12 atoms): 41 to 78 s each on 8 vCPUs (AMD EPYC).", "RPBE relaxation of a bulk metal in the DFT code, 2 runs (1 atoms): 8 to 9 s each on 8 vCPUs (AMD EPYC).", "RPBE relaxation of a clean slab (9 atoms): 9 s on 16 vCPUs (AMD EPYC).", "RPBE relaxation of whole layers, with the search for lower states, in the DFT code, 4 runs (10 to 12 atoms): 68 to 126 s each on 8 vCPUs (AMD EPYC).", "RPBE relaxation of whole layers from a shifted start, with no symmetry, in the DFT code, 4 runs (10 to 12 atoms): 44 to 77 s each on 8 vCPUs (AMD EPYC).", "r²SCAN+rVV10 single point of a clean slab, with the search for lower states, in the DFT code (9 atoms): 98 s on 16 vCPUs (AMD EPYC).", "r²SCAN+rVV10 states of a free atom in the DFT code (1 atoms): 38 s on 8 vCPUs (AMD EPYC).", "PBEsol single point of a clean slab, with the search for lower states, in the DFT code (9 atoms): 37 s on 16 vCPUs (AMD EPYC).", "PBEsol states of a free atom in the DFT code (1 atoms): 9 s on 8 vCPUs (AMD EPYC).", "rev-vdW-DF2 single point of a clean slab, with the search for lower states, in the DFT code (9 atoms): 44 s on 16 vCPUs (AMD EPYC).", "rev-vdW-DF2 states of a free atom in the DFT code (1 atoms): 23 s on 8 vCPUs (AMD EPYC).", "RPBE single point of a clean slab, with the search for lower states, in the DFT code (9 atoms): 42 s on 16 vCPUs (AMD EPYC).", "RPBE states of a free atom in the DFT code (1 atoms): 10 s on 8 vCPUs (AMD EPYC)."]}